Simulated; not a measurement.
{"property": "nucleation of a metal on a surface: a small cluster", "metal": "Ir", "atoms": 3, "substrate": "Si(100)-(2×1), with one Cl on each dimer atom", "series": ["Ir clusters on Si(100)-(2×1), with one Cl on each dimer atom, by the number of atoms", "Clusters of 3 atoms on Si(100)-(2×1), with one Cl on each dimer atom, by the metal", "Clusters of 3 Ir atoms, by the substrate"], "slab": "The slab was cut from the bulk crystal, with 7 atomic layers and an H-capped back. The lowest 2 layers and their H are held. Its cell has 80 atoms.", "method": "Plane-wave PAW DFT, with a dipole correction, a 2×2 k-mesh shifted off Γ and 0.03 eV of Gaussian smearing, from which the energies are extrapolated to none. r²SCAN+rVV10 (cutoff 570 eV) chose the structures. PBEsol (510 eV) and rev-vdW-DF2 (510 eV) relaxed those again wherever they give a value, with no wider search. All are on r²SCAN+rVV10's lattice. In the DFT code each final energy had a search for lower electronic states with collinear spins, which doesn't try every magnetic order. There is no spin–orbit, zero-point or thermal term, and no vibrations were calculated. The free atom is in each method's lowest state, which needn't be the real atom's.", "search": "The learned potentials PET-MAD-S v1.6.0 and PET-OMat-S v1.0.0 (with D3) and a third one relaxed 594 random, grown and altered starts, some of them as deep as the lone adatom, and any that split or came within 4.3 Å of its periodic image was dropped. r²SCAN+rVV10 at 450 eV on a 1×1 k-mesh shifted off Γ began to relax 12 of their low structures, and went on with 4, of which 2 had the full settings. A potential also chose some of the relaxations' steps, but every structure here ends on DFT's own forces (at most 0.06 eV/Å, or 0.08 in the other relaxed methods).", "definitions": "On the learned potentials most of this metal's clusters break bonds of this surface, so flat and heaped ones aren't compared. The energies are of the lowest structure that was met by relaxing clusters onto the surface, and include any reaction, so the binding against free atoms is only a lower bound. A positive binding is a gain.", "known_errors": "This method missed our own marks against measurements. In r²SCAN+rVV10, dimers' binding on metals had a median error of 47% (0.09 eV; always guessing the measured median gives 34%), too strong in 6 of 14, with the right sign in 10 of 11 changes over 0.1 eV. Lone atoms' binding, nearly all on metals, had a median error of 26% (0.53 eV; always guessing the measured median gives 15%), too strong in 21 of 26, with the right sign in 48 of 62 changes over 0.1 eV. Whether the flat cluster of six is the lower gave the observed wetting in 50 of 59 pairs, and wrongly said 'wets' in 9 and 'does not wet' in 0, while guessing that metals alone are wetted gets 50. No nitride, silica or passivated face was among these. A search of twice the effort from another seed, on 5 random pairs of this sort, ended over 0.1 eV lower for 3 of 10 structures and as much higher for 1 (by at most 0.6 eV, or 4% of that one's binding against free atoms).", "doubts": ["Some of these results are doubtful; see the notes after them."], "energies_eV": {"binding per atom, against lone adatoms": {"r²SCAN+rVV10": 0.88, "PBEsol": 0.82, "rev-vdW-DF2": 0.87}, "energy per atom over the bulk metal": {"r²SCAN+rVV10": 0.77, "PBEsol": 0.54, "rev-vdW-DF2": 0.79}, "binding per atom, against free atoms": {"r²SCAN+rVV10": 6.81, "PBEsol": 7.84, "rev-vdW-DF2": 6.91}}, "agreement_on_the_sign": {"binding per atom, against lone adatoms": "all 3 methods agree"}, "structures_in_r²SCAN+rVV10": {"surface_cell_ang": [[10.87, 0.0], [0.0, 10.87]], "lowest": {"shape": "planar", "distances_between_neighbours_ang": [2.94, 3.03], "each_atom's_nearest_in_the_slab_ang": ["Si 2.33, Si 2.34, Si 2.36, Si 2.47, Si 2.53, Si 2.55", "Si 2.36, Si 2.36, Si 2.36, Si 2.36, Si 2.48", "Si 2.27, Si 2.36, Si 2.43, Si 2.45, Si 2.49"], "heights_over_the_clean_slab's_highest_atom_but_H_ang": [-3.39, -3.19, -2.25], "slab_bonds_parted": {"Si–Si": 4}, "largest_move_of_a_slab_atom_but_H_ang": 1.77, "atoms'_Hirshfeld_moments_muB": [0.1, 0.0, 0.3], "moment_of_the_cell_muB": 1.0, "highest_filled_and_lowest_empty_level_on_the_mesh_from_the_vacuum_eV": [-5.6, -5.3], "binding_within_the_cluster_lifted_off_and_frozen_eV": 3.79, "binding_of_that_frozen_cluster_to_the_slab_eV": 16.62, "distance_to_its_periodic_image_ang": 7.2, "atoms_from_its_middle_ang": ["Ir 0.07 1.42 -0.45", "Ir 1.87 -1.01 -0.25", "Ir -1.94 -0.41 0.70"], "nearest_slab_atoms_ang": ["Si -2.34 1.72 0.01", "Si 0.38 -0.07 1.33", "Si 1.77 2.31 -1.77", "Si -1.17 -0.53 -1.53", "Si -0.22 -2.07 -0.01", "Si 2.95 1.08 -0.19", "Si 3.43 -2.43 0.80", "Si -0.24 3.69 0.13", "Si -4.32 0.00 1.11", "Si 1.56 -3.11 -1.54", "Si 0.13 1.02 -2.94", "Si 4.22 -0.37 -1.62", "Si 2.82 -1.70 -2.96", "Cl -4.14 -0.50 3.13"]}}, "lone_adatom": {"binding_against_the_free_atom_eV": {"r²SCAN+rVV10": 5.93, "PBEsol": 7.02, "rev-vdW-DF2": 6.04}, "in_r²SCAN+rVV10": {"each_atom's_nearest_in_the_slab_ang": ["Si 2.32, Si 2.36, Si 2.36, Si 2.45, Si 2.45, Si 2.50"], "heights_over_the_clean_slab's_highest_atom_but_H_ang": [-3.44], "largest_move_of_a_slab_atom_but_H_ang": 0.21, "bader_charge_e": -1.56, "atoms'_Hirshfeld_moments_muB": [0.0], "moment_of_the_cell_muB": 0.0, "work_function_eV": 5.56}}, "free_atom's_unpaired_electrons": {"r²SCAN+rVV10": 3.0, "PBEsol": 3.0, "rev-vdW-DF2": 3.0, "HSE06+D3(BJ)": 3.0}, "bulk_metal_cohesive_energy_eV": {"r²SCAN+rVV10": 7.58, "PBEsol": 8.38, "rev-vdW-DF2": 7.71}, "clean_slab_in_r²SCAN+rVV10": {"band_edges_from_the_vacuum_on_a_2x2_mesh_through_Gamma_eV": [-6.15, -4.9]}, "other_runs": "Those of the lone adatom, the clean slab and the other references are in this pair's record of two atoms, and each smaller cluster's in its own.", "notes_on_the_results": {"doubts": ["The lone adatom lies 3.4 Å below the slab's highest atom but H, and so in the surface or a hollow of it.", "An atom of the lowest cluster of 2 lies 3.1 Å below the slab's highest atom but H, and so in the surface or a hollow of it.", "Under the lowest cluster, a slab atom over 4.5 Å away moved by 1.3 Å, so its energy may include a change of the surface itself.", "An atom of the lowest cluster lies 3.4 Å below the slab's highest atom but H, and so in the surface or a hollow of it.", "The cluster that the energies use lies wholly beneath the slab's top layer, so they say nothing of how the metal binds to this surface or wets it.", "On the learned potentials, bonds of the slab parted under 91% of the clusters of four that were let down on it. Such structures are many, so a lower one may well have been missed, for the lone adatom too."]}, "run_times": ["relaxations with a learned potential, and not DFT, 2 runs (83 atoms): 10 to 25 s each on one shared H100.", "search for a cluster's structures on the learned potential PET-MAD-S v1.6.0 (83 atoms): 1,069 s on 8 vCPUs (AMD EPYC).", "search for a cluster's structures on the learned potential PET-OMat-S v1.0.0 (83 atoms): 1,445 s on 8 vCPUs (AMD EPYC).", "r²SCAN+rVV10 points of a first look at a cluster, in the DFT code, 3 runs (83 atoms): 114 to 220 s each on 8 vCPUs (AMD EPYC 9755, Intel Xeon).", "r²SCAN+rVV10 points of a first look at a cluster (first steps chosen on PET-MAD-S v1.6.0, corrected to them), in the DFT code, 4 runs (83 atoms): 137 to 307 s each on 8 vCPUs (AMD EPYC, Intel Xeon).", "r²SCAN+rVV10 points of a first look at a cluster (first steps chosen on PET-OMat-S v1.0.0, corrected to them), in the DFT code, 5 runs (83 atoms): 114 to 318 s each on 8 vCPUs (AMD EPYC, AMD EPYC 9755, Intel Xeon).", "r²SCAN+rVV10 points that relax a cluster (first steps chosen on PET-MAD-S v1.6.0, corrected to them), in the DFT code, 2 runs (83 atoms): 44 to 78 s each on 8 vCPUs (AMD EPYC).", "r²SCAN+rVV10 points that relax a cluster, in the DFT code (83 atoms): 41 s on 8 vCPUs (AMD EPYC 9755).", "r²SCAN+rVV10 points that relax a cluster, with the search for lower states (first steps chosen on PET-MAD-S v1.6.0, corrected to them), in the DFT code, 2 runs (83 atoms): 231 to 415 s each on 16 vCPUs (AMD EPYC, Intel Xeon).", "search for a cluster's structures at the lone adatom's depth, on the learned potential PET-MAD-S v1.6.0 (83 atoms): 106 s on 16 vCPUs (AMD EPYC).", "search for a cluster's structures at the lone adatom's depth, on the learned potential PET-OMat-S v1.0.0 (83 atoms): 103 s on 16 vCPUs (AMD EPYC).", "r²SCAN+rVV10 points that relax a cluster (first steps chosen on PET-OMat-S v1.0.0, corrected to them), in the DFT code (83 atoms): 90 s on 8 vCPUs (AMD EPYC).", "PBEsol points that relax a cluster, with the search for lower states (first steps chosen on PET-MAD-S v1.6.0, corrected to them), in the DFT code (83 atoms): 496 s on 16 vCPUs (Intel Xeon).", "rev-vdW-DF2 points that relax a cluster, with the search for lower states (first steps chosen on PET-MAD-S v1.6.0, corrected to them), in the DFT code (83 atoms): 281 s on 16 vCPUs (Intel Xeon).", "r²SCAN+rVV10 single points of a cluster lifted off its slab, with the search for lower states, in the DFT code (3 atoms): 880 s on 8 vCPUs (AMD EPYC)."]}